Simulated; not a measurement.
{"material": "P6₃mc CdS(11-20) on P4₂/mnm PbO₂(110)", "family": "junctions of semiconductors and insulators", "design": {"substrate": "PbO2", "film": "CdS", "fit": 1}, "method": "Our DFT code. r²SCAN+rVV10 with PAW at 480 eV and a dipole correction, on two stoichiometric slabs that meet at one interface, in vacuum. A metal's slab is about 12 Å thick, and another's about 18 to 22 Å, or less in the densest crystals. The learned potential PET-MAD, with D3, thins the strained film, relaxes each slab's far face, and searches the placings of a few stored endings. It moves a magnetic metal, and some other magnets, only as a whole, and those thin as a usual metal does. For up to three pairs of endings, DFT then relaxes up to 6 Å on each side of the interface, with the rest of the film rigid, and the same atoms of each slab alone. The values are those of the pair with the highest work of separation less the cost of its two cuts, which is the potential's less what the bare slabs gain in DFT. Band edges are the unstrained bulk crystals' in HSE06, plus spin–orbit shifts from r²SCAN in VASP where an element is as heavy as Cu (in a magnet, only with Se, Br, Te or I). They are lined up by the atoms' potentials in each slab's middle, and followed to the interface along any field there. Where a metal's carriers enter r²SCAN's own bands, they are read just behind the relaxed atoms. The crystals were relaxed once beforehand in VASP's r²SCAN+rVV10, and PET-MAD ranked their faces.", "check_against_measurements": {"summary": "The valence offsets were compared with published measurements on 103 pairs, whatever face was measured, and the conduction offsets on 40, many of them derived from measured gaps. They were 0.91 and 0.93 eV off (root mean square). Half of the valence offsets were within 0.38 eV, but 19 missed by over 1 eV, and the worst by 3.9 eV. Sorted afterwards, those with a face that is said to be made neutral by a partly filled plane, or with a warning of a field, did no better than predicting no change, and those with a gap of over 6 eV were about 1.2 eV off. The work and the dipole are unchecked. About a fifth of the library was added after this comparison: most of its magnets, ordered alloys and semimetals, every crystal of over 24 atoms, and those with Pr, Nd or a noble gas.", "properties": {"valence offset": {"bar": "missed, with a mean error in a change of 0.92 eV, against a bar of 0.35 and 1.76 for predicting no change", "least_change_taken_as_resolved": "0.95 eV"}, "conduction offset": {"bar": "missed, with a mean error in a change of 0.70 eV, against a bar of 0.35 and 1.42 for predicting no change", "least_change_taken_as_resolved": "0.95 eV"}}}, "no_result": "PbO₂ has no gap in HSE06 with spin–orbit coupling.", "run_times": ["structure search with the learned potential PET-MAD and D3 (120 atoms): 329 s on 16 vCPUs (AMD EPYC).", "r²SCAN+rVV10 potentials and edges of a bulk crystal in our DFT code, 2 runs (4 to 6 atoms): 5 to 19 s each on 16 vCPUs (Intel Xeon).", "HSE06 band edges of a bulk crystal in our DFT code, 2 runs (4 to 6 atoms): 9 to 23 s each on 16 vCPUs (AMD EPYC, Intel Xeon)."]}